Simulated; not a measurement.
{"formula": "Cs6AtBr5", "space_group": "C2/m", "property": "effective masses", "method": {"name": "r²SCAN+rVV10 without spin–orbit coupling or phonons, as the bare bands' conductivity masses, averaged over each edge's carriers at 300 K", "program": "The DFT code and BoltzTraP2 26.3.1"}, "notes": ["A carrier's mass is the harmonic mean over directions.", "The distance to the next band is the least at one k-point, among the states within 0.1 eV of the edge.", "Spin–orbit coupling on its heavy atoms can change the masses markedly.", "The remaining notes are on the crystal's structure and ground state.", "Nearly all the compounds of At from which the hull is built are copies of like elements' compounds, so a missing competing phase is likelier than usual.", "Spin–orbit coupling, left out unless a result names it, is strong in At. In our r²SCAN tests it raised four astatides' formation energies by 0.2 eV per At atom, lowered KAtF₄'s by as much, and narrowed the astatides' gaps by up to 0.9 eV.", "The gap in r²SCAN+rVV10 is typically 20 to 30% too narrow, by our tests.", "With spin–orbit coupling a gap in r²SCAN+rVV10 is usually too narrow, so it needn't be nearer the real one than the gap without."], "caution": "Some of these results are doubtful; see the notes after them.", "structure": {"cell": {"a": 8.976, "b": 15.542, "c": 8.969, "beta": 109.58}, "sites": [["Cs", "4i", 0.2635, 0, 0.7442], ["Cs", "8j", 0.239, 0.3256, 0.7413], ["At", "2a", 0, 0, 0], ["Br", "2d", 0, 0.5, 0.5], ["Br", "4g", 0, 0.3319, 0], ["Br", "4h", 0, 0.1607, 0.5]], "relaxed_in": "r²SCAN+rVV10", "starting_structure": "a guess, made by putting other elements into another crystal's structure, with its cell estimated from like compounds, by learned potentials and a fit to DFT's volumes"}, "values": {"electron_mass_mₑ": 0.37, "electron_density_of_states_mass_mₑ": 0.36, "effective_density_of_conduction_states_at_300_K_per_cm3": 5.5e+18, "conduction_bottom_at": "Γ", "distance_to_the_next_conduction_band_eV": 1.21, "hole_mass_mₑ": 9.9, "hole_masses_by_direction_mₑ": {"at 3° from [10−1]": 4.2, "at 3° from [101]": 30, "along b": 32}, "hole_density_of_states_mass_mₑ": 14, "effective_density_of_valence_states_at_300_K_per_cm3": 1.3e+21, "valence_top_at": "Γ", "distance_to_the_next_valence_band_eV": 0.0}, "ground_state": {"method": "r²SCAN+rVV10", "program": "dft", "energy_above_hull_meV_per_atom": 49, "magnetic_order": "none"}, "notes_on_the_results": {"on_the_method": {"known_error": "We have no test on bands as narrow as its holes', whose masses depend strongly on the functional, and whose real carriers often hop as small polarons."}}, "run_times": {"this_property": ["r²SCAN+rVV10 single point with band energies, 6 runs (12 atoms, 3×3×3 k-mesh): from 22 s (bands at 33 k-points) to 1.7 min (bands at 320 k-points) on 16 vCPUs (Intel Xeon), summing to 5.5 min.", "BoltzTraP2, band interpolation and Boltzmann transport (12 atoms, 4 bands, 466 irreducible k-points): 10 s on 4 vCPUs (Intel Xeon).", "Together these used 88 vCPU-minutes."]}}